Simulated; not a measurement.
{"film": "amorphous In–Ge oxide (In:Ge = 5:1)", "defect": "one H in an oxygen vacancy", "series": "Single H atoms in oxygen vacancies in amorphous In–Ge oxide (In:Ge = 5:1), from site to site", "method": "Plane-wave PAW DFT in our DFT code, at the one k-point (¼, ¼, ¼) and at the film's own fixed lattice. r²SCAN found the structures, with the middle of a smooth cutoff at 330 eV in the searches and then at 540 eV. HSE06, DD-PBE0 and HISS are single points at those structures, at 510 eV. DD-PBE0 has 1/ε∞ = 0.26 of exact exchange, by the film's calculated ε∞, and HISS is a double range-separated hybrid. An even number of electrons was relaxed without spin, and then tested for a lower magnetic state in r²SCAN, but in the hybrids only at saddles with a narrow gap. \"HSE06, relaxed\" is no single point, but has each structure converged again in HSE06. At each charge DFT relaxed starting structures about the site, and for a full shell that stayed there a learned potential proposed more. The lowest form at the site was taken, which needn't be the lowest in the cell. Where hops were searched, it then settled, step by step, into any lower minimum that it reaches with its electrons kept, either over less than 0.2 eV or, if that minimum is no hop away, by a way no higher than its lowest hop. Values are for the settled form unless they say otherwise. Only forms with the H on metal were searched, and a hydroxyl beside trapped electrons may lie lower, as one did by 1.1 eV in r²SCAN in a cell of amorphous SnO₂. Further electrons count as the defect's if a metal within 4.2 Å of the H has a good share of them, so their trap may be a new bond beside it. Some starts at −1 moved metals, an O or the H by 1 to 3 Å to make room for one, and how fast such a form arises is unknown. The learned potential followed up only the first round of those starts, and only where that gave a new or lower form. A hop moves an O or H by over 1.5 Å to another site, or changes what an H is bonded to. It keeps any trapped electrons at every minimum and saddle on its way, and in r²SCAN has a barrier back of at least 0.15 eV. Its barrier is r²SCAN's highest saddle over the start, with no zero-point energy or correction for images. Where it has several, those within 0.1 eV of that one were tested too, and some lower ones, as where its prefactor is large. Its rate adds the waiting time over any of them that lengthens the wait by a quarter or more in some method. An untested one may still be the slowest. A rate is along that one way, and counts no time in any minimum but the start. A hop's end may fall further. A single hop may be undone, so these aren't the activation energies of diffusion. Climbing-image nudged elastic bands (NEBs) ran towards the likeliest neighbouring minima. A saddle was sought at each hump, and any that converged was relaxed down both sides, until saddles, or NEBs with no hump, joined the two ends, or a few rounds had run. The lowest hops found are given, with each sort of end in turn. Rates are from harmonic transition-state theory with quantum modes and no thermal expansion, times Skodje and Truhlar's tunnelling factor for a parabolic barrier. A prefactor is one saddle's rate divided by exp(−barrier/kT), so it includes the zero-point energy, which the barrier leaves out. Every method's rate has r²SCAN's prefactor, in which any other mode within 15 cm⁻¹ of zero counts as 15. The modes are the whole cell's, at the lower cutoff. Structures and charges are r²SCAN's. A metal counts as bonded to O and to H within 2.65 and 2.45 Å for In and 2.35 and 2.1 Å for Ge. A bond to O is broken or made if it passes that by 0.15 Å on both sides. Coordinates are in Å from the O, the vacant site, the H or the middle of two H.", "film's_making": "The film is modelled by 6 cubic and periodic cells of 155 atoms, with no surface and no hydrogen of their own. They're fully oxidised (In at +3, Ge at +4), so no cation dopes them, and they have no carriers. A learned potential cooled each from a melt, at 30 K/ps from 1,900 to 700 K, at no pressure. Its cations began mixed at random, and cells so small can't show whether they would separate. 1 more of this film's cells was dropped for beginning to crystallise. r²SCAN relaxed the cells to zero pressure, though a cube keeps a shear stress, mostly of 1 to 2 GPa, and aged them: it put a vacancy (neutral, and +2) or a proton at each O, or a hydride beside each metal atom, relaxed, undid that and relaxed again, and kept forms that were over 0.04 eV lower with no O–O or metal–metal bond. A wider search can still find lower ones. A sputtered or ALD film isn't made so, and its structure may differ.", "known_errors": "A random sample of defects was repeated, across some tens of amorphous oxides of In or Sn with various other cations. At the same structures, 55 r²SCAN barriers differed in VASP by 0.04 eV (root mean square; 5% of their mean). Against the RPA at the same structures, 227 barriers differed by 14% of their mean in r²SCAN, 8% in HSE06, 7% in DD-PBE0 and 18% in HISS (root mean squares). On average r²SCAN's were 7% lower, and HISS's 7% higher. The following tests are of the same methods in amorphous In–Ga–Zn oxides, and not in this film. At 34 sites r²SCAN's search was repeated with twice the effort and another seed. Of their 50 lowest barriers, 37 stayed within 0.05 eV. The rest moved by a median of 24%, and three several-fold, mostly as the defect began in another form. At the full cutoff and with opposite finite differences, 12 hops' r²SCAN prefactors moved by 0.08 of a decade (root mean square; 20%), but the harmonic approximation itself wasn't tested. Converged again in cells eight times as large, in r²SCAN at the lower cutoff, 61 barriers moved by 0.10 eV (root mean square; 12% of their mean), and most where the defect rearranges the film widely. Nine more had saddles whose filled level lay over r²SCAN's conduction edge or within 0.3 eV of it, and at least four of those ionised. Even with their electrons kept at the defect, the nine fell by 25% on average (17% in HSE06 at those structures), and two by over 75%.", "lab_check": "Nothing that this method gives for defects in this film has been checked against measurements. Against six measured amorphous oxides with Sn or Mg, HSE06's gaps were on average 31% too narrow, and HISS's and DD-PBE0's 12 and 15% off (root mean squares). What follows is of the same method in oxides of In, Ga and Zn alone. We found no measured barrier or rate that is known to be this defect's, so these values are unchecked. Models of films' anneals and transistors' drift that were built on like calculations have missed their tests against measurements.", "cell": {"atoms": "In50 Ge10 O95", "side_Å": 12.62, "film's_density_g/cm³": 6.45}, "site": "cell 1, site 84 (In4), an O that was chosen at random, apart from its cell's others", "charges": [{"charge": "+1", "start": {"vacant_O_site_in_the_perfect_film": {"its_metals_(and_how_many_O_each_has)": "In at 2.16 Å (5 O), In at 2.16 Å (5 O), In at 2.20 Å (5 O), In at 2.30 Å (6 O)", "Bader_charge_e": -1.3, "electron's_potential_energy_over_the_mean_at_O_eV": -0.15}, "hydrogen_is": "H on metal", "hydrogen": [{"nearest_O_Å": 2.623, "its_metals": "In at 1.91 Å (4 O), In at 1.96 Å (5 O)", "Bader_charge_e": -0.49}]}, "search": "36 relaxations at neighbouring places, 25 NEBs and 26 saddles", "ionising": "It can give electrons to the conduction band, as it becomes a hydroxyl. In r²SCAN the lowest such way found has its top 1.14 eV over the start. That is only an upper bound, and has no rate, since the band lies well over its true edge at this k-point.", "hops": [{"hop": "from H on metal to a hydroxyl", "saddles_on_the_way": 1, "H_moves_Å": [2.62], "film's_change": {"furthest_move": "In by 0.55 Å", "move_over_0.5_Å": "1 In", "bonds_broken": "1 In–O"}, "saddle": {"its_unstable_mode_moves_most": "H", "hydrogen": [{"nearest_O_Å": 1.587, "its_metals": "In at 1.81 Å (3 O), In at 2.36 Å (5 O)", "Bader_charge_e": -0.09}], "atoms_within_3.5_Å_of_the_moving_H_xyz": "H 0.00 0.00 0.00; O 0.57 -1.43 -0.40; In -1.47 1.03 0.28; In 0.13 -1.65 1.68; O 2.26 1.03 -0.68; O 1.99 -0.51 1.78; O -1.91 -1.34 1.43; In 1.88 1.68 1.20; O -0.79 2.50 -1.22; In 2.71 -1.30 -0.34; In -0.17 -1.94 -2.33; In 0.89 1.71 -2.35; O -0.08 0.01 -3.16; O -3.23 0.52 -0.74; O -2.35 -1.83 -1.80", "imaginary_wavenumber_cm⁻¹": 762}, "end": {"hydrogen_is": "a hydroxyl", "hydrogen": [{"nearest_O_Å": 0.972, "next_O_Å": 2.15, "between_those_O_Å": 2.86, "nearest_O's_metals": "In at 2.18 Å (6 O), In at 2.26 Å (5 O), In at 2.27 Å (7 O)", "Bader_charge_e": 0.54}], "trapped_electrons": {"of_the_highest_filled_level": "In with 4 O has 17% (and gains 0.56 e), In with 4 O has 13% (and gains 0.45 e)", "closest_of_those_metals": "In–In at 2.96 Å, against 3.48 in the perfect film"}}, "end_over_the_start_eV": {"r²SCAN": -0.31, "HSE06": -0.41, "DD-PBE0": -0.39, "HISS": -0.26, "HSE06, relaxed": -0.41}, "barrier_eV": {"r²SCAN": 0.98, "HSE06": 1.03, "DD-PBE0": 1.05, "HISS": 1.22, "HSE06, relaxed": 1.03}, "barrier's_range_across_methods": {"eV": 0.24, "percent_of_their_mean": 23}, "zero-point_change_eV": -0.07, "rates": {"100 °C": {"prefactor_THz": 190.0, "log10_of_the_rate_per_second": {"r²SCAN": 1.1, "HSE06": 0.4, "DD-PBE0": 0.1, "HISS": -2.2, "HSE06, relaxed": 0.4}, "range_in_decades": 3.3, "H's_rate_over_D's": 1.9}, "250 °C": {"prefactor_THz": 120.0, "log10_of_the_rate_per_second": {"r²SCAN": 4.7, "HSE06": 4.2, "DD-PBE0": 4.0, "HISS": 2.3, "HSE06, relaxed": 4.2}, "range_in_decades": 2.3, "H's_rate_over_D's": 1.6}, "400 °C": {"prefactor_THz": 99.0, "log10_of_the_rate_per_second": {"r²SCAN": 6.7, "HSE06": 6.3, "DD-PBE0": 6.1, "HISS": 4.9, "HSE06, relaxed": 6.3}, "range_in_decades": 1.8, "H's_rate_over_D's": 1.5}}}, {"hop": "from H on metal to a hydroxyl", "saddles_on_the_way": 1, "H_moves_Å": [2.36], "film's_change": {"furthest_move": "In by 0.79 Å", "move_over_0.5_Å": "2 In", "bonds_broken": "3 In–O", "bonds_made": "1 In–O"}, "saddle": {"its_unstable_mode_moves_most": "H", "hydrogen": [{"nearest_O_Å": 1.393, "next_O_Å": 2.48, "between_those_O_Å": 2.99, "nearest_O's_metals": "In at 2.08 Å (5 O), In at 2.20 Å (6 O), In at 2.43 Å (6 O)", "its_metals": "In at 1.95 Å (4 O), In at 2.16 Å (4 O), In at 2.30 Å (5 O)", "Bader_charge_e": -0.12}], "atoms_within_3.5_Å_of_the_moving_H_xyz": "H 0.00 0.00 0.00; O 0.23 1.37 0.17; In 1.72 -0.91 0.17; In -1.61 -1.23 -0.74; In -1.33 1.09 1.53; O -0.92 0.12 -2.29; O 1.84 -0.28 2.16; O -2.82 0.05 0.37; In -0.29 2.19 -1.81; O 2.15 -1.39 -1.76; In 1.93 1.92 1.81; O 3.19 1.03 0.12", "imaginary_wavenumber_cm⁻¹": 1378}, "end": {"hydrogen_is": "a hydroxyl", "hydrogen": [{"nearest_O_Å": 0.983, "next_O_Å": 1.88, "between_those_O_Å": 2.73, "nearest_O's_metals": "In at 2.16 Å (5 O), In at 2.21 Å (6 O)", "Bader_charge_e": 0.58}], "trapped_electrons": {"of_the_highest_filled_level": "In with 3 O has 21% (and gains 0.74 e), In with 4 O has 10% (and gains 0.33 e)", "closest_of_those_metals": "In–In at 2.97 Å, against 3.48 in the perfect film"}}, "end_over_the_start_eV": {"r²SCAN": 0.39, "HSE06": 0.29, "DD-PBE0": 0.31, "HISS": 0.45, "HSE06, relaxed": 0.25}, "barrier_eV": {"r²SCAN": 1.42, "HSE06": 1.46, "DD-PBE0": 1.48, "HISS": 1.68, "HSE06, relaxed": 1.41}, "barrier's_range_across_methods": {"eV": 0.28, "percent_of_their_mean": 19}, "zero-point_change_eV": -0.06, "rates": {"100 °C": {"prefactor_THz": 1100.0, "log10_of_the_rate_per_second": {"r²SCAN": -4.2, "HSE06": -4.6, "DD-PBE0": -5.0, "HISS": -7.7, "HSE06, relaxed": -3.9}, "range_in_decades": 3.7, "H's_rate_over_D's": 4.5}, "250 °C": {"prefactor_THz": 330.0, "log10_of_the_rate_per_second": {"r²SCAN": 0.8, "HSE06": 0.5, "DD-PBE0": 0.2, "HISS": -1.7, "HSE06, relaxed": 1.0}, "range_in_decades": 2.7, "H's_rate_over_D's": 2.2}, "400 °C": {"prefactor_THz": 230.0, "log10_of_the_rate_per_second": {"r²SCAN": 3.7, "HSE06": 3.5, "DD-PBE0": 3.2, "HISS": 1.8, "HSE06, relaxed": 3.8}, "range_in_decades": 2.1, "H's_rate_over_D's": 1.8}}}, {"hop": "H moves among the metals", "saddles_on_the_way": 1, "H_moves_Å": [3.02], "film's_change": {"furthest_move": "O by 1.48 Å", "move_over_0.5_Å": "2 O and 1 In", "bonds_broken": "2 In–O", "bonds_made": "1 In–O"}, "saddle": {"its_unstable_mode_moves_most": "H", "hydrogen": [{"nearest_O_Å": 2.331, "its_metals": "In at 1.79 Å (4 O)", "Bader_charge_e": -0.4}], "atoms_within_3.5_Å_of_the_moving_H_xyz": "H 0.00 0.00 0.00; In -0.98 -1.17 -0.93; O 2.07 0.52 -0.95; In 2.22 -1.16 0.31; O -2.01 -1.27 1.00; O 0.82 2.61 0.64; In 1.04 2.28 -1.42; O -0.34 -0.83 -2.93; O 2.25 0.33 2.08; O 0.01 -3.01 -0.98; O 1.07 -2.26 2.06; O -2.84 -0.41 -1.54; In -2.44 0.70 2.07; In 1.78 -0.45 -2.87; Ge 2.08 2.09 1.73; O -0.88 1.59 2.96", "imaginary_wavenumber_cm⁻¹": 342}, "end": {"hydrogen_is": "H on metal", "hydrogen": [{"nearest_O_Å": 2.487, "its_metals": "In at 1.86 Å (6 O), In at 1.87 Å (4 O)", "Bader_charge_e": -0.42}]}, "end_over_the_start_eV": {"r²SCAN": 1.98, "HSE06": 1.95, "DD-PBE0": 1.95, "HISS": 1.99}, "barrier_eV": {"r²SCAN": 2.14, "HSE06": 2.13, "DD-PBE0": 2.13, "HISS": 2.2, "HSE06, relaxed": 2.12}, "barrier's_range_across_methods": {"eV": 0.08, "percent_of_their_mean": 4}, "zero-point_change_eV": -0.02, "rates": {"100 °C": {"prefactor_THz": 31.0, "log10_of_the_rate_per_second": {"r²SCAN": -15.5, "HSE06": -15.3, "DD-PBE0": -15.3, "HISS": -16.2, "HSE06, relaxed": -15.1}, "range_in_decades": 1.1, "H's_rate_over_D's": 1.5}, "250 °C": {"prefactor_THz": 31.0, "log10_of_the_rate_per_second": {"r²SCAN": -7.2, "HSE06": -7.0, "DD-PBE0": -7.1, "HISS": -7.7, "HSE06, relaxed": -6.9}, "range_in_decades": 0.8, "H's_rate_over_D's": 1.4}, "400 °C": {"prefactor_THz": 32.0, "log10_of_the_rate_per_second": {"r²SCAN": -2.5, "HSE06": -2.4, "DD-PBE0": -2.5, "HISS": -3.0, "HSE06, relaxed": -2.3}, "range_in_decades": 0.6, "H's_rate_over_D's": 1.3}}, "notes": ["At the end, relaxing in HSE06 led to another structure, with a move of 1.4 Å, so that has no value."]}]}], "note_on_the_runs": "A run of rough relaxations has up to four, with the time of all and the steps of the longest.", "run_times": ["rough r²SCAN relaxations of a search, in our DFT code, 9 runs (155 atoms): 402 to 976 s each on 4 vCPUs (AMD EPYC, Intel Xeon).", "rough r²SCAN bands, with their saddles and descents, in our DFT code, 25 runs (155 atoms): 158 to 5,819 s each on 4 vCPUs (AMD EPYC, Intel Xeon).", "r²SCAN saddle search and single point, in our DFT code, 4 runs (155 atoms): 259 to 340 s each on 8 vCPUs (AMD EPYC).", "single points in HSE06, DD-PBE0, HISS, with the search for lower states, in our DFT code, 6 runs (155 atoms): 40 to 94 s each on one H100.", "HSE06 saddle search and single point, in our DFT code, 3 runs (155 atoms): 27 to 49 s each on one H100.", "r²SCAN relaxation and single point, in our DFT code, 3 runs (155 atoms): 214 to 238 s each on 8 vCPUs (AMD EPYC, Intel Xeon).", "HSE06 relaxation and single point, in our DFT code, 3 runs (155 atoms): 25 to 33 s each on one H100.", "the whole cell's rough r²SCAN force constants, by finite differences, in our DFT code, 4 runs (155 atoms): 149 to 188 s each on one H100."]}